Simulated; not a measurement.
{"formula": "Ni6In2C", "space_group": "Fm-3m", "property": "orbital make-up of the electronic states", "method": {"name": "r²SCAN, with Löwdin's projections of the states", "program": "our DFT code", "known_error": "In our tests on 61 crystals, our DFT code and VASP agreed within 0.05 eV on a centre and 1 point on a share nine times in ten, but another choice of orbitals often changes a share by 10 to 60% of itself, and typically moves a centre by 0.1 eV, or by 0.3 for an early metal's d and 0.7 for a metal's p."}, "notes": ["Our DFT code projects the states on free atoms' orbitals, made orthogonal by Löwdin's method, and our own script averages over energy, so counts and shares are approximate.", "A shell's centre is the mean energy of the middle 80% of its filled states, over all its element's atoms, and its marks are the means around their 10% and 90% points. Its count includes its share of the bonds, so a formally empty shell has one too.", "Energies are from the Fermi level, and states are counted down to −12 eV, or −17 for In 5s, In 5p and C 2p. A shell may have gaps between its marks, so its centre is a mean and needn't be a level. Weight in a distant band can pull a mark far out, and the centre too.", "Densities of states are of both spins, and are converged to about 5%, except beside narrow peaks and in dips. Those at the Fermi level are averaged over about 0.1 eV, so beside a steep edge they take in its tail.", "The rest of the states lies in shells that aren't named, such as most elements' outer s, or in no orbital, as between the atoms. Most metals' empty p shells aren't projected on, so their neighbours' counts and shares take in part of that weight.", "These states are calculated without spin–orbit coupling, which would split In 5p."], "caution": "The crystal's structure or ground state is in some doubt; see the notes after the results.", "values": {"filled_shells": {"Ni 3d": {"electrons_per_atom": 8.8, "centre_eV": -2.08, "lower_mark_eV": -4.0, "upper_mark_eV": -0.9}, "In 5s": {"electrons_per_atom": 1.2, "centre_eV": -7.0, "lower_mark_eV": -9.0, "upper_mark_eV": -3.4}, "In 5p": {"electrons_per_atom": 2.4, "centre_eV": -4.13, "lower_mark_eV": -7.8, "upper_mark_eV": -1.7}, "C 2p": {"electrons_per_atom": 3.4, "centre_eV": -5.9, "lower_mark_eV": -7.9, "upper_mark_eV": -2.8}}, "states_at_the_fermi_level_per_eV_per_atom": 0.76, "mean_states_per_eV_per_atom_in_ranges_from_the_fermi_level": {"−1.5 to 0 eV": 1.44, "−0.3 to 0 eV": 0.61, "0 to 0.3 eV": 0.5, "0 to 1.5 eV": 0.36}, "shares_at_the_fermi_level_percent": {"Ni 3d": 75, "In 5p": 11, "C 2p": 6, "In 5s": 1, "the rest": 6}, "states_at_the_fermi_level_per_eV_per_atom_of_its_element": {"Ni 3d": 0.85, "In 5s": 0.027, "In 5p": 0.39, "C 2p": 0.42}}, "structure": {"cell": {"a": 7.519}, "sites": [["Ni", "24e", 0.2523, 0, 0], ["In", "8c", 0.25, 0.25, 0.25], ["C", "4a", 0, 0, 0]], "relaxed_in": "r²SCAN", "starting_structure": "a guess, made by putting other elements into another crystal's structure, and relaxing or resizing it with learned potentials"}, "ground_state": {"method": "r²SCAN", "program": "our DFT code", "energy_above_hull_meV_per_atom": 0, "magnetic_order": "none"}, "notes_on_the_results": {"notes": ["Within 1.5 eV of the Fermi level the density of states, per eV and atom and averaged over about 0.1 eV, is highest (3.77) at −1.40 eV. It stays above half of that from −1.93 to −1.12 eV, which reaches beyond those 1.5 eV. Within 1.5 eV of the Fermi level it is lowest (0.14) at −0.45 eV.", "The remaining notes are on the crystal's structure and ground state.", "Learned potentials relaxed some other structures of this formula and put them higher, and DFT didn't calculate them, so one may still be lower."]}, "run_times": {"this_property": ["Our DFT code, r²SCAN single point with density of states (9 atoms, 8×8×8 k-mesh, 15×15×15 k-mesh for the density of states): 25 s on 4 vCPUs (AMD EPYC)."]}}